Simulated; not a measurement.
{"formula": "RaMnN2", "space_group": "Cmce", "property": "magnetic ground state among collinear orders", "method": {"name": "r²SCAN", "program": "dft", "known_error": "On metals of V to Ni other than oxides and halides in our tests, it told rightly whether a magnet has a net moment or is an antiferromagnet in 82 of 96, made strong magnets' net moments 14% too large on average, and gave moments to 13 of 22 that have no magnetic order."}, "notes": ["The moments are spins alone, and a site's is that within a sphere whose radius is about 0.4 of its atom's shortest bond.", "A label such as N1 counts that element's sites, in the structure's order.", "The values with spin–orbit coupling rest on a further run, with no atom moved and the spins started along c. All the others leave it out.", "Nearly all the compounds of Ra from which the hull is built are copies of like elements' compounds, so a missing competing phase is likelier than usual.", "Plain r²SCAN's moments in the antiferromagnetic metals that we tested were about right where the measured ones are large, but 1 to 2 μB too high where those are about 2 μB or less. Plain r²SCAN also gives moments, small or large, to many metals that have no magnetic order."], "caution": "Some of these results are doubtful; see the notes after them.", "structure": {"cell": {"a": 5.923, "b": 11.616, "c": 7.931}, "sites": [["Ra", "8f", 0, 0.1587, 0.0633], ["Mn", "8f", 0, 0.0497, 0.6371], ["N", "8e", 0.25, 0.4079, 0.25], ["N", "8f", 0, 0.1068, 0.4196]], "relaxed_in": "r²SCAN", "starting_structure": "a guess, made by putting other elements into another crystal's structure, with its cell estimated from like compounds, by learned potentials and a fit to DFT's volumes"}, "values": {"magnetic_order": "antiferromagnetic", "kind_of_order_is_decided_in_this_method": true, "net_moment_μB_per_formula_unit": 0.0, "site_moments_μB": {"Mn": [1.98, -1.98], "N1": [0.13, -0.13]}, "with_spin_orbit": {"sizes_of_spin_moments_μB": {"Mn": 1.98}}, "without_it_on_the_same_k_points": {"sizes_of_spin_moments_μB": {"Mn": 1.98}}, "list_of_orders": [{"order": "the ground state's order (spins opposed in all of the Mn–Mn pairs at 2.47 Å, none at 3.42 Å and all at 5.91 Å)", "energy_meV_per_magnetic_atom": -151}, {"order": "spins opposed in all of the Mn–Mn pairs at 2.47 Å, none at 3.42 Å and none at 5.91 Å", "energy_meV_per_magnetic_atom": -150}, {"order": "spins opposed in all of the Mn–Mn pairs at 2.47 Å, half at 3.42 Å and half at 5.91 Å", "energy_meV_per_magnetic_atom": -110}, {"order": "spins opposed in half of the Mn–Mn pairs at 2.47 Å, half at 3.42 Å and half at 5.91 Å (1.0 to 1.9 μB on Mn)", "energy_meV_per_magnetic_atom": -62}, {"order": "spins opposed in all of the Mn–Mn pairs at 2.47 Å, all at 3.42 Å and none at 5.91 Å (1.5 μB on Mn)", "energy_meV_per_magnetic_atom": -41}, {"order": "parallel spins", "energy_meV_per_magnetic_atom": 0}]}, "ground_state": {"method": "r²SCAN", "program": "dft", "energy_above_hull_meV_per_atom": 0}, "notes_on_the_results": {"notes": ["By their coarse meshes of k-points, the list's energies can be several meV off.", "Spins are opposed in all of the Mn–Mn pairs at 2.46 Å and in none at 3.46 Å. The spins form alternating (112) layers, 1.3 to 1.9 Å apart. The pairs that N bridges at over 140° are Mn–N–Mn at 3.46 Å (148°), all parallel.", "This is the lowest state found from 17 collinear starts. The list's distances and energies, per Mn, are from rougher runs with fewer k-points, on the structure relaxed from parallel spins. With the two compared states relaxed and with the full k-points, this state lies 163 meV per Mn below parallel spins. The list leaves out further states, from −41 up."]}}